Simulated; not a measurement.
{"series": "Pairs of an interstitial Cu with a defect on a site of O in monoclinic HfO2, at the charge -1", "what_changes": "the partner", "about": "These values are gathered from the members' own records, and the series may have further members that aren't given here. A pair of members is compared in the methods that have both. The methods disagree on it if two put it in opposite orders, each by more than any stated margin, and it's otherwise too close to tell if one is within that margin. Signs are counted likewise. A percentage is null where the mean size is within the margin. Agreement between methods doesn't show that they're right.", "quantities": [{"quantity": "the relaxation volume with the Fermi level tied to the valence band's edge, in Å³", "methods_and_checks": ["Plane-wave PAW DFT, from supercells' stresses, with each method on its own lattice. Against measurements, and as a share of their mean size, HSE06 missed the volumes of 12 dopants in Si, Ge, GaAs and diamond by 20% on average, the pressure shifts of 16 levels in Si, Ge, GaAs and InP by 19%, and the traceless dipoles of 6 defects in Si and diamond by 26%, with every clear sign right. Most of those levels' shifts are largely the band's own. No other host was checked, and so no oxide or nitride."], "members": [{"member": "C on a site of O", "HSE06": 12.2, "DD-r²SCAN": 14.5, "r²SCAN": 14.0}, {"member": "S on a site of O", "HSE06": 20.3, "DD-r²SCAN": 23.8, "r²SCAN": 22.1}], "agreement": {"margin": 0.7, "all methods": {"on_each_member's_sign": {"agree": 2, "disagree": 0}, "on_each_pair's_order": {"agree": 1, "disagree": 0}}, "DD-r²SCAN against HSE06": {"on_each_member's_sign": {"agree": 2, "disagree": 0}, "on_each_pair's_order": {"agree": 1, "disagree": 0}, "mean_difference": 2.9, "mean_absolute_difference_as_percent_of_the_mean_size": 17.8, "mean_absolute_difference_in_changes_between_members_as_percent_of_their_mean_size": 14.8}, "r²SCAN against HSE06": {"on_each_member's_sign": {"agree": 2, "disagree": 0}, "on_each_pair's_order": {"agree": 1, "disagree": 0}, "mean_difference": 1.8, "mean_absolute_difference_as_percent_of_the_mean_size": 11.1, "mean_absolute_difference_in_changes_between_members_as_percent_of_their_mean_size": 0.0}}}]}